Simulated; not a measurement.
{"material": "Fm-3m Co₂FeAl(110) on P-4m2 AlGaAs₂(100) [zincblende (110)]", "family": "metals on semiconductors and insulators", "design": {"substrate": "AlGaAs2", "film": "Co2FeAl", "fit": 1}, "method": "One abrupt interface between two stoichiometric slabs in vacuum, at 0 K, with the film strained to the substrate. Indices are on the axes of each space group's standard setting. Each crystal was relaxed beforehand in r²SCAN+rVV10 in VASP. The learned potential PET-MAD ranked its faces and endings, and with D3 chose the arrangement, and but for magnetic metals and some other magnets set the film's thinning and inner displacements and each slab's far face, which DFT holds as they are. r²SCAN+rVV10 in our DFT code (PAW, 480 eV, dipole correction) relaxed up to 6 Å on each side of the interface, and the same atoms of each slab alone, for up to three pairs of endings. The values are those of the pair with the highest work of separation less the cost of its two cuts, which is the potential's less what the bare slabs gain in DFT. Band edges are those of the unstrained bulk crystals in HSE06, plus any spin–orbit shift from r²SCAN in VASP, lined up by the atoms' potentials in each slab's middle, and followed to the interface along any field there.", "check_against_measurements": {"summary": "The barriers were compared with published measurements on 249 pairs, whatever face was measured and with a pair's two barriers related by its measured gap, and were 0.45 eV off for electrons and 0.53 for holes (root mean square), with the largest misses on wide gaps. Their differences between two substrates under one metal beat predicting none, though for electrons only narrowly without the gaps of over 5 eV, but those between two metals on one substrate didn't: they were 0.44 eV off against 0.38, though 70% of those measured at 0.2 eV or more had the right sign. The works were compared with those of 62 pairs, mostly from liquid drops on ceramics or glass and then raised by 28% (the median by which the solid metals' calculated surface energies exceed their liquids' measured surface tensions), and were 0.76 J/m² too high on average, most of all on nitrides, SiC and diamond, and their differences were worse than predicting none (1.04 against 0.54 J/m²). The dipole is unchecked. Where two metals' barriers were calculated to differ by 0.65 eV or more, the measured difference was typically a third of that, so a ranking of metals is the calculation's, and may not hold in real contacts. The 25 electron barriers that were calculated at 0.6 eV or less, with 1.5 eV or more for holes, were 0.5 eV too low on average. About a fifth of the library was added after this comparison: most of its magnets, ordered alloys and semimetals, every crystal of over 24 atoms, and those with Pr, Nd or a noble gas. Eleven electron barriers with those metals, seven of them Cr's, were then 0.77 eV off, or 0.43 without Cr on BN, which was 2.2 eV too low. Three more were stopped unfinished.", "properties": {"electron barrier": {"bar": "missed, with an error in a change of substrate of 0.63 eV, against a bar of 0.40 and 1.31 for predicting no change", "least_change_taken_as_resolved": "0.65 eV"}, "hole barrier": {"bar": "missed, with an error in a change of substrate of 0.80 eV, against a bar of 0.40 and 1.71 for predicting no change", "least_change_taken_as_resolved": "0.8 eV"}}, "failed": {"a barrier's change between two metals on one substrate": "an error of 0.44 eV, against a bar of 0.40 and 0.38 for predicting no change", "work of separation": "an error in a change of 1.04 J/m², against a bar of 0.45 and 0.54 for predicting no change"}}, "known_limit": "Against measurements of liquid metals on crystals with a gap, this method's works of separation did worse than predicting no change. They are those of ideal, clean faces, and can be many times the measured ones, above all on diamond, SiC and nitrides.", "warnings": ["Under this face, AlGaAs₂'s ordered cell has planes with unlike shares of Ga and Al, where a random alloy's are alike. So its bare levels and the values belong to this ordering and ending, and needn't be the alloy's.", "AlGaAs₂ is a small ordered cell, which stands for a crystal whose mixed atoms are usually disordered. Its gap and band edges may differ from a random one's by a few tenths of an eV.", "Nothing tests how far the two crystals would react in time, or whether this interface could be grown. Other faces, endings or oxygen contents can give very different values."], "substrate": {"formula": "AlGaAs2", "space_group": "P-4m2", "lattice_lengths_A": [3.996, 3.996, 5.672], "face": "(100)", "cells_in_the_ending": 1, "outer_planes_before_relaxing": "AlAs, GaAs at 2.0 Å", "on_the_relaxed_bare_face": "each element's outermost atom lies at a depth of 0.0 Å for As, 0.7 Å for Al and 2.2 Å for Ga", "hse06_gap_eV": 1.75, "r2scan_rvv10_gap_without_spin_orbit_coupling_eV": 1.46, "spin_orbit_coupling_included": true, "bare_ionisation_energy_eV": 5.42, "bare_electron_affinity_eV": 3.67}, "film": {"formula": "Co2FeAl", "space_group": "Fm-3m", "lattice_lengths_A": [5.644, 5.644, 5.644], "face": "(110)", "cells_in_the_ending": 1, "outer_planes_before_relaxing": "Co₂FeAl, Co₂FeAl at 2.0 Å", "on_the_relaxed_bare_face": "each element's outermost atom lies at a depth of 0.0 Å for Al, 0.1 Å for Co and 0.1 Å for Fe", "note": "The lattice lengths are the unstrained crystal's, and the bare levels the strained film's.", "bare_work_function_eV": 4.85}, "fit": "1 cell of Co₂FeAl(110) on 1 of AlGaAs₂(100), with [1-10] along [010], in 22.7 Å² and 48 atoms; the film is strained by +0.5% and +0.1% in the plane and −0.4% along its normal", "values": {"electron_barrier_eV": 0.8, "hole_barrier_eV": 0.95, "work_of_separation_J_per_m2": 2.48, "shortest_distance_across_A": 2.29, "interface_dipole_eV": 0.38}, "standard_errors": {}, "definitions": {"electron_barrier_eV": "The substrate's conduction edge less the Fermi level.", "hole_barrier_eV": "The Fermi level less the substrate's valence edge.", "work_of_separation_J_per_m2": "The energy to part the interface into two relaxed slabs, with the film still strained.", "shortest_distance_across_A": "The shortest distance between an atom of the substrate and one of the film.", "interface_dipole_eV": "How far joining raises the film's levels against the substrate's, from where a common vacuum level puts them."}, "search": ["the learned potential PET-MAD, with D3's dispersion, relaxed 32 placings of 2 pairs of endings, and has a work of separation of 2.30 J/m² for this one", "AlGaAs₂ ends, before relaxing and in one cell of its face, in AlAs, GaAs at 2.0 Å", "Co₂FeAl ends, before relaxing and in one cell of its face, in Co₂FeAl, Co₂FeAl at 2.0 Å", "AlGaAs₂'s indices are on its ordered cell's axes, and its (100) is the (110) face of its parent zincblende", "the potential has no spin, and was given Ni in place of Co and Cr in place of Fe", "in the search, ferromagnetic Co₂FeAl kept its bulk's structure throughout"], "other_endings": ["in the same DFT with AlGaAs₂ ending in GaAs, AlAs at 2.0 Å, which ranks 0.18 J/m² behind: electron barrier 0.82 eV, hole barrier 0.93 eV, dipole +0.27 eV and work of separation 2.30 J/m², with a bare ionisation energy of 5.51 eV for AlGaAs₂ and Co–Ga nearest across (its joined cell's furthest atom, of Ga, moved 0.38 Å)"], "bonding": "shortest distance across 2.29 Å (Co–Al, the film's atom first); contacts within 1.17 times their covalent radii and 0.7 Å of both atoms' shortest: Co–Al 8.8 per nm² at 2.29–2.53 Å, Fe–As 4.4 per nm² at 2.50 Å, Al–As 4.4 per nm² at 2.54 Å, Co–As 8.8 per nm² at 2.76–2.79 Å, Fe–Al 8.8 per nm² at 2.76–2.79 Å", "structure": {"cell_A": [[3.996, 0.0, 0.0], [0.0, 5.672, 0.0], [0.0, 0.0, 48.0]], "symbols": "Ga As Al As Ga As Al As Ga As Al As Ga As Al As Ga As Al As Ga As Al As Co Co Fe Al Co Co Fe Al Co Co Fe Al Co Co Fe Al Co Co Fe Al Co Co Fe Al", "substrate_atoms": 24, "positions_from_the_learned_potential_A": [[3.99, 5.25, 7.59], [1.99, 4.08, 6.9], [2.0, 2.85, 9.03], [3.99, 1.43, 9.14], [0.0, 5.65, 11.14], [2.0, 4.22, 11.1], [2.0, 2.84, 13.12], [0.0, 1.42, 13.12], [0.0, 0.0, 15.12], [2.0, 4.25, 15.12], [2.0, 2.84, 17.12], [0.0, 1.42, 17.12], [0.0, 0.0, 19.11], [2.0, 4.25, 19.11], [2.0, 2.84, 21.11], [0.0, 1.42, 21.11], [0.0, 0.0, 23.11], [2.0, 4.25, 23.11], [2.0, 2.84, 25.09], [0.0, 1.44, 25.11], [3.98, 5.65, 27.06], [1.99, 4.25, 27.1], [2.04, 2.96, 29.18], [0.13, 1.38, 29.09], [3.71, 4.09, 41.1], [3.71, 1.25, 41.1], [1.71, 5.51, 41.1], [1.71, 2.67, 41.1], [1.71, 1.25, 39.12], [1.71, 4.09, 39.12], [3.71, 2.67, 39.12], [3.71, 5.51, 39.12], [3.71, 4.09, 37.13], [3.71, 1.25, 37.13], [1.71, 5.51, 37.13], [1.71, 2.67, 37.13], [1.71, 1.25, 35.14], [1.71, 4.09, 35.14], [3.71, 2.67, 35.14], [3.71, 5.51, 35.14], [3.71, 4.09, 33.15], [3.71, 1.25, 33.15], [1.71, 5.51, 33.15], [1.71, 2.67, 33.15], [1.71, 1.25, 31.16], [1.71, 4.09, 31.16], [3.71, 2.67, 31.16], [3.71, 5.51, 31.16]], "relaxed_positions_A": [[3.99, 5.25, 7.59], [1.99, 4.08, 6.9], [2.0, 2.85, 9.03], [3.99, 1.43, 9.14], [0.0, 5.65, 11.14], [2.0, 4.22, 11.1], [2.0, 2.84, 13.12], [0.0, 1.42, 13.12], [0.0, 0.0, 15.12], [2.0, 4.25, 15.12], [2.0, 2.84, 17.12], [0.0, 1.42, 17.12], [0.0, 0.0, 19.11], [2.0, 4.25, 19.11], [2.0, 2.84, 21.11], [0.0, 1.42, 21.11], [0.0, 0.0, 23.11], [2.0, 4.25, 23.11], [1.98, 2.83, 25.11], [-0.02, 1.43, 25.11], [3.97, 5.65, 27.08], [1.97, 4.24, 27.11], [1.94, 3.09, 29.27], [-0.06, 1.39, 29.12], [3.9, 4.13, 41.1], [3.9, 1.29, 41.1], [1.9, 5.55, 41.1], [1.9, 2.71, 41.1], [1.9, 1.29, 39.11], [1.9, 4.13, 39.11], [3.9, 2.71, 39.11], [3.9, 5.55, 39.11], [3.9, 4.13, 37.12], [3.9, 1.29, 37.12], [1.9, 5.55, 37.12], [1.9, 2.71, 37.12], [1.91, 1.29, 35.15], [1.91, 4.13, 35.12], [3.9, 2.71, 35.12], [3.9, 5.55, 35.12], [3.91, 4.12, 33.16], [3.91, 1.27, 33.09], [1.91, 5.58, 33.13], [1.91, 2.65, 33.15], [1.92, 1.28, 31.04], [1.92, 4.11, 31.32], [3.92, 2.82, 31.18], [3.92, 5.43, 31.06]], "largest_force_eV_per_A": 0.041}, "run_times": ["structure search with the learned potential PET-MAD and D3 (48 atoms): 89 s on 16 vCPUs (Intel Xeon).", "r²SCAN+rVV10 potentials and edges of a bulk crystal in our DFT code (4 atoms): 7 s on 16 vCPUs (Intel Xeon).", "HSE06 band edges of a bulk crystal in our DFT code (4 atoms): 9 s on 16 vCPUs (AMD EPYC).", "r²SCAN+rVV10 relaxation of a slab in our DFT code, 5 runs (24 to 48 atoms): 31 to 1,268 s each on 16 vCPUs (AMD EPYC, Intel Xeon).", "r²SCAN+rVV10 single point of a slab in our DFT code, 5 runs (24 to 48 atoms): 34 to 373 s each on 16 vCPUs (AMD EPYC, Intel Xeon)."]}